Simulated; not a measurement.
{"formula": "CaSc2Ni3", "space_group": "P4/mmm", "property": "plasma frequency and Fermi velocity", "method": {"name": "r²SCAN", "program": "The DFT code and BoltzTraP2 26.3.1", "known_error": "In our tests on 28 metals, its plasma frequencies missed the measured ones by 13% in the median and were mostly too high, most of all in the magnets Fe and FeSn, at 1.7 and 2.6 times the measured."}, "notes": ["BoltzTraP2 interpolated the bands from 198 irreducible k-points. The sums over the Fermi surface are at 300 K, without spin–orbit coupling. The plasma frequency is Drude's, unscreened. All electrons are taken to have one mean free path λ, which isn't calculated. Correlations that make electrons heavier are left out."], "values": {"plasma_frequency_eV": 5.47, "rms_fermi_velocity_1e5_m_per_s": 5.58, "resistivity_times_mean_free_path_1e-16_ohm_m2": 9.68, "lowest_plasma_frequency_eV": 5.03, "highest_plasma_frequency_eV": 5.68, "resistivity_times_mean_free_path_along_best_axis_1e-16_ohm_m2": 9.17, "resistivity_times_mean_free_path_along_worst_axis_1e-16_ohm_m2": 10.9}, "structure": {"cell": {"a": 3.21, "c": 9.841}, "sites": [["Ca", "1a", 0, 0, 0], ["Sc", "2g", 0, 0, 0.3415], ["Ni", "1d", 0.5, 0.5, 0.5], ["Ni", "2h", 0.5, 0.5, 0.207]], "relaxed_in": "r²SCAN", "starting_structure": "a guess, made by putting other elements into a known structure and scaling its cell"}, "ground_state": {"method": "r²SCAN", "program": "dft", "energy_above_hull_meV_per_atom": 100, "magnetic_order": "none"}, "notes_on_the_results": {"notes": ["The plasma frequency is 5.68 eV in the ab plane and 5.03 along c, with a root mean square of 5.47. On their own k-mesh, these sums have 0.62 states per eV and atom at the Fermi level.", "The resistivity times λ is 9.17 × 10⁻¹⁶ Ω m² in the ab plane and 10.9 along c, with a harmonic mean of 9.68."]}, "run_times": {"this_property": ["r²SCAN single point with band energies, 3 runs (6 atoms, 432 k-points): from 9 s (bands at 84 k-points) to 26 s (bands at 320 k-points) on 4 vCPUs (AMD EPYC), summing to 58 s.", "BoltzTraP2, band interpolation and Boltzmann transport, 2 runs (6 atoms, 7 bands): 7 s (84 irreducible k-points) and 8 s (198 irreducible k-points) on 4 vCPUs (AMD EPYC).", "Together these used 4.9 vCPU-minutes."]}}